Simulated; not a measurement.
{"formula": "CoV4S8", "space_group": "P6_3/mmc", "property": "Bader charges", "method": {"name": "r²SCAN, with Bader's analysis of the density", "program": "our DFT code", "known_error": "In our tests on over 100 crystals, our DFT code's and VASP's mean charges of an element differed by 0.01 e in the median, and by about 0.3 e at most, in perchlorates, where our DFT code's match a calculation with all the electrons."}, "notes": ["Sites are numbered by element in the order of the structure's list, and are given only where an element's atoms differ by 0.05 e or more.", "A Bader charge is not an oxidation state: in a salt it's usually smaller, and in an alloy it also counts how the atoms share the space.", "Our own script averages the atoms' charges, and gives any maximum of the density on a bond between two like atoms of a non-metal or metalloid to those atoms.", "Electrons between the atoms, as in an electride, count as an atom's unless the density has a maximum there.", "The remaining notes are on the crystal's structure and ground state.", "r²SCAN can give a metal moments that are too large, or that the real one lacks, and can choose the wrong order."], "caution": "The crystal's structure or ground state is in some doubt; see the notes after the results.", "values": {"mean_charges_e": {"Co": 0.93, "V": 1.46, "S": -0.85}, "charges_of_unlike_sites_e": {"S1": -0.79, "S2": -0.87}, "mean_basin_volumes_Å3": {"Co": 10.1, "V": 9.1, "S": 20.5}}, "structure": {"cell": {"a": 6.413, "c": 11.809}, "sites": [["Co", "2a", 0, 0, 0], ["V", "2b", 0, 0, 0.25], ["V", "6h", 0.4937, 0.9874, 0.25], ["S", "4f", "1/3", "2/3", 0.1233], ["S", "12k", 0.1666, 0.3332, 0.627]], "relaxed_in": "r²SCAN", "starting_structure": "a guess, made by putting other elements into another crystal's structure, and relaxing or resizing it with learned potentials"}, "ground_state": {"method": "r²SCAN", "program": "our DFT code", "energy_above_hull_meV_per_atom": 42, "magnetic_order": "antiferromagnetic", "kind_of_order_is_decided_in_this_method": false}, "notes_on_the_results": {"notes": ["The remaining notes are on the crystal's structure and ground state.", "Another structure of this formula, one built by analogy in space group P-1, lies 21 meV per atom below the crystal.", "The magnetic order is undecided, since the lowest states are too close to rank with confidence.", "In its magnetic order, a distortion shifts atoms by up to 0.06 Å, which is averaged out in the structure that is given.", "The ground state's bands, in r²SCAN, touch or overlap only slightly, and that functional can close a real gap."]}, "run_times": {"this_property": ["Our DFT code, r²SCAN single point with Bader charges (52 atoms, 160 k-points, spin-polarised): 4.4 min on 16 vCPUs (Intel Xeon)."]}}